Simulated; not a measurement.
{"property": "how strain changes a point defect's energies", "host": "wurtzite ZnO", "formula": "ZnO", "defect": "Na on a site of Zn paired with Na on a site of Zn", "symbol": "Na_Zn–Na_Zn", "method": "Plane-wave PAW DFT, in a supercell of 300 sites with one k-point at Γ, Gaussian smearing of 0.01 eV and no symmetry, at 0 K and without vibrations, dispersion or spin–orbit coupling. Each charge starts from its own lowest site, structure and spin, which a search of many sites, rebonded shapes and random moves had found in r²SCAN and HSE06, without strain and with an older build. HSE06 relaxed the atoms to 0.005 eV/Å without strain, and to 0.01 at each strain of the series. DD-r²SCAN, r²SCAN and HSEsol each moved the atoms again, without strain. Each method has its own lattice and elastic constants, and its cutoff's middle is 510 eV in HSE06, 570 eV in DD-r²SCAN, 570 eV in r²SCAN and 570 eV in HSEsol. DD-r²SCAN is a dielectric-dependent global hybrid on r²SCAN, whose 23.1% of exact exchange is the inverse of r²SCAN's optical permittivity. Each relaxed cell was searched for lower electronic states, with an open shell's net spin held. A strained one starts from the unstrained structure and magnetic order, so another form may come lower under strain. Dipoles come from the stress less the perfect supercell's, averaged over the defect's own symmetry. Charged formation energies have Kumagai and Oba's correction, with r²SCAN's static permittivity and its slope in the strain. Their dipoles take the band edge's own slope, in place of the program's estimated offset.", "known_error": "Against measurements, and as a share of their mean size, HSE06 missed the volumes of 12 dopants in Si, Ge, GaAs and diamond by 20% on average, the pressure shifts of 16 levels in Si, Ge, GaAs and InP by 19%, and the traceless dipoles of 6 defects in Si and diamond by 26%, with every clear sign right. Most of those levels' shifts are largely the band's own. No other host was checked, and so no oxide or nitride.", "definitions": "Strain and stress are positive in tension. The conventional cell's a lies along x and its b in the plane of x and y, and tensors are listed as xx, yy, zz, yz, xz and xy. The elastic dipole is minus the formation energy's slope in the strain, with the atoms' chemical potentials fixed. The relaxation volume is that energy's slope in the pressure, where 1 Å³ is 6.24 meV/GPa. It's the crystal's change of volume at a fixed number of sites. An atom's listed neighbours are only its nearest, and may leave out bonds that are over about a tenth longer. A charged defect's values depend on where its electrons go, and have the Fermi level tied to the valence band's top unless they name the conduction band. Where a strain splits either edge, dipoles and slopes take its mean, while the series takes the highest valence state and the lowest conduction one. Under biaxial strain the crystal is a film on the named plane with a free face, and under uniaxial stress a bar along the named direction with free sides, both by linear elasticity. Slopes are for the printed orientation under each equivalent plane or direction. The series takes at each sign the one that lowers the energy most, as if the defect could turn. Each charge is oriented and turned by itself, so the difference of two charges' printed slopes needn't be a level's. The values hold only for the printed form and its copies under the host's symmetry. Any form on an unlike site or along an unlike bond (basal instead of along c, or the reverse) wasn't strained, though it can lie close in energy and have slopes of the other sign.", "notes": ["At the charge -2: In the search this pair lay above its separated parts at every Fermi level, so it isn't bound, and would last only while they can't move.", "r²SCAN has no value for the charge -1, since its spin was shared out differently."], "host_crystal": {"space_group": "P6_3mc", "a_b_c_Å": {"HSE06": [3.249, 3.249, 5.221], "DD-r²SCAN": [3.226, 3.226, 5.176], "r²SCAN": [3.236, 3.236, 5.211], "HSEsol": [3.215, 3.215, 5.167]}, "volume_per_atom_Å3": {"HSE06": 11.94, "DD-r²SCAN": 11.66, "r²SCAN": 11.81, "HSEsol": 11.57}, "bulk_modulus_GPa": {"HSE06": 145, "DD-r²SCAN": 158, "r²SCAN": 150, "HSEsol": 158}, "elastic_constants_in_HSE06_GPa": {"C11": 213, "C12": 121, "C13": 105, "C33": 219, "C44": 43, "C66": 46}, "band_gap_eV": {"HSE06": 2.52, "DD-r²SCAN": 3.41, "r²SCAN": 1.26, "HSEsol": 2.48}, "gap_under_pressure_meV_per_GPa": {"HSE06": 16.1, "DD-r²SCAN": 15.4, "r²SCAN": 10.3, "HSEsol": 14.6}, "dipole_to_add_per_unit_charge_for_the_conduction_band_in_HSE06_eV": [1.6, 1.6, 3.6, 0.0, 0.0, 0.0]}, "states": [{"charge": -1, "net_spin_μB": 1, "structure_in_HSE06": {"point_group_within_0.04_Å": "m", "in_words": "One Na has 4 O at 2.15 to 2.29 Å and 1 Zn at 3.12 Å, and lies on a site of Zn, which in the perfect crystal has 4 neighbours at a mean 1.98 Å. One Na has 4 O at 2.16 to 2.26 Å, and lies on a site of Zn, which in the perfect crystal has 4 neighbours at a mean 1.98 Å. The host's other largest moves are O by 0.32 Å. The largest moments, in μB, are 0.83 on O.", "nearest_atoms_Å": ["Na 0.00 0.95 -1.31", "Na 0.00 -0.95 1.31", "O -1.83 -1.92 0.69", "O 0.00 -1.12 -1.90", "O 1.83 -1.92 0.69", "O 1.79 2.04 -1.88", "O -1.79 2.04 -1.88", "O 0.00 -0.84 3.52", "O 0.00 1.28 0.95", "Zn 0.00 -0.91 -3.82"]}, "Bader_charges_and_volumes_in_HSE06": "Na +0.86 e and 8.0 Å³; Na +0.86 e and 8.0 Å³; the perfect host's O -1.31 e and 13.4 Å³; the perfect host's Zn +1.31 e and 10.4 Å³", "elastic_dipole_eV": {"HSE06": [11.7, 11.7, 9.4, 1.0, 0.0, 0.0], "DD-r²SCAN": [12.1, 12.2, 9.5, 1.0, 0.0, 0.0], "HSEsol": [11.8, 12.0, 9.5, 1.1, 0.0, 0.0]}, "relaxation_volume_Å3": {"HSE06": 12.0, "DD-r²SCAN": 11.4, "HSEsol": 11.3}, "relaxation_volume_with_the_Fermi_level_at_the_conduction_band_Å3": {"HSE06": 9.4, "DD-r²SCAN": 8.9, "HSEsol": 8.9}, "slopes_of_the_formation_energy": {"meV_per_%_of_biaxial_strain": {"(0 0 1)": {"HSE06": -144, "DD-r²SCAN": -145, "HSEsol": -142}}, "meV_per_%_of_strain_under_uniaxial_stress": {"[1 0 0], [1 1 0], [0 1 0]": {"HSE06": -41, "DD-r²SCAN": -40, "HSEsol": -39}}}}, {"charge": -2, "net_spin_μB": 0, "structure_in_HSE06": {"point_group_within_0.1_Å": "m", "in_words": "One Na has 4 O at 2.17 to 2.21 Å, and lies on a site of Zn, which in the perfect crystal has 4 neighbours at a mean 1.98 Å. One Na has 4 O at 2.14 to 2.23 Å, and lies on a site of Zn, which in the perfect crystal has 4 neighbours at a mean 1.98 Å.", "nearest_atoms_Å": ["Na 0.00 0.95 -1.30", "Na 0.00 -0.95 1.30", "O 0.00 1.14 0.87", "O -1.82 -1.97 0.61", "O 1.82 -1.97 0.61", "O 1.80 2.00 -2.00", "O -1.80 2.00 -2.00", "O 0.00 -1.14 -2.00", "O 0.00 -0.93 3.53"]}, "Bader_charges_and_volumes_in_HSE06": "Na +0.85 e and 7.9 Å³; Na +0.85 e and 7.9 Å³", "elastic_dipole_eV": {"HSE06": [10.1, 10.0, 8.7, 0.6, 0.0, 0.0], "DD-r²SCAN": [10.3, 10.1, 8.3, 0.6, 0.0, 0.0], "r²SCAN": [9.1, 8.9, 7.3, 0.6, 0.0, 0.0], "HSEsol": [10.4, 10.2, 8.6, 0.6, 0.0, 0.0]}, "relaxation_volume_Å3": {"HSE06": 10.6, "DD-r²SCAN": 9.6, "r²SCAN": 9.0, "HSEsol": 9.9}, "relaxation_volume_with_the_Fermi_level_at_the_conduction_band_Å3": {"HSE06": 5.4, "DD-r²SCAN": 4.7, "r²SCAN": 5.7, "HSEsol": 5.2}, "slopes_of_the_formation_energy": {"meV_per_%_of_biaxial_strain": {"(0 0 1)": {"HSE06": -118, "DD-r²SCAN": -119, "r²SCAN": -106, "HSEsol": -119}}, "meV_per_%_of_strain_under_uniaxial_stress": {"[1 0 0]": {"HSE06": -34, "DD-r²SCAN": -34, "r²SCAN": -30, "HSEsol": -34}, "[1 1 0], [0 1 0]": {"HSE06": -33, "DD-r²SCAN": -32, "r²SCAN": -27, "HSEsol": -32}}}}], "levels": [{"transition": "(-1/-2)", "above_the_valence_band_eV": {"HSE06": 1.09, "DD-r²SCAN": 1.58, "HSEsol": 0.97}, "growth_of_its_distance_from_the_valence_band_meV_per_GPa": {"HSE06": -9, "DD-r²SCAN": -11, "HSEsol": -9}, "growth_of_its_distance_from_the_conduction_band_meV_per_GPa": {"HSE06": 25, "DD-r²SCAN": 26, "HSEsol": 23}}], "agreement_of_the_methods": "Each of the defect's volumes and slopes has 3 to 4 methods. Of the 11 that aren't close to zero, they agree on every sign, and their range is a median 11% of the largest size. They agree on the order of the charges' volumes.", "series_in_HSE06": {"hydrostatic_pressure": {"volume_change_%": [-1.5, 0.0, 1.5], "pressure_GPa": [2.25, 0.0, -2.1], "band_gap_eV": [2.559, 2.524, 2.489], "charge_-1": {"change_in_formation_energy_meV": [160, 0, -166], "mean_distance_from_Na_to_its_4_nearest_O_Å": [2.178, 2.196, 2.214]}, "charge_-2": {"change_in_formation_energy_meV": [138, 0, -144], "mean_distance_from_Na_to_its_4_nearest_O_Å": [2.178, 2.194, 2.21]}, "(-1/-2)_above_the_valence_band_eV": [1.065, 1.088, 1.11]}, "biaxial_strain_on_(0 0 1)": {"strain_%": [-2.0, -1.0, 0.0, 1.0, 2.0], "stress_GPa": [-4.88, -2.39, 0.0, 2.27, 4.43], "volume_change_per_unit_strain": 1.04, "band_gap_eV": [2.508, 2.519, 2.524, 2.523, 2.516], "rise_of_the_valence_top_beyond_its_mean_slope_meV": [2, 1, 0, 1, 3], "charge_-1": {"change_in_formation_energy_meV": [241, 133, 0, -154, -326], "mean_distance_from_Na_to_its_4_nearest_O_Å": [2.167, 2.181, 2.196, 2.212, 2.23]}, "charge_-2": {"change_in_formation_energy_meV": [198, 109, 0, -128, -276], "mean_distance_from_Na_to_its_4_nearest_O_Å": [2.167, 2.18, 2.194, 2.21, 2.227]}, "(-1/-2)_above_the_valence_band_eV": [1.044, 1.064, 1.088, 1.114, 1.138]}, "uniaxial_stress_along_[1 0 0]_unless_another_is_named": {"strain_%": [-1.0, 0.0, 1.0], "stress_GPa": [-1.33, 0.0, 1.3], "volume_change_per_unit_strain": 0.29, "band_gap_eV": [2.506, 2.524, 2.507], "rise_of_the_valence_top_beyond_its_mean_slope_meV": [17, 0, 16], "charge_-1": {"direction": ["[1 0 0]", null, "[1 1 0]"], "change_in_formation_energy_meV": [20, 0, -61], "mean_distance_from_Na_to_its_4_nearest_O_Å": [2.192, 2.196, 2.201]}, "charge_-2": {"direction": ["[1 1 0]", null, "[1 0 0]"], "change_in_formation_energy_meV": [-4, 0, -70], "mean_distance_from_Na_to_its_4_nearest_O_Å": [2.19, 2.194, 2.199]}, "(-1/-2)_above_the_valence_band_eV": [1.063, 1.088, 1.079]}}, "run_times": ["HSE06 relaxation and search for lower states of the perfect supercell, in the DFT code (300 atoms): 42 s on one H200.", "HSE06 relaxation and search for lower states, in the DFT code, 2 runs (300 atoms): 55 to 91 s each on one H100.", "HSE06 relaxations and searches for lower states under strain of the perfect supercell, in the DFT code, 4 runs (300 atoms): 83 to 149 s each on one H200.", "HSE06 relaxations and searches for lower states under strain, in the DFT code, 2 runs (300 atoms): 330 to 555 s each on one H100.", "DD-r²SCAN relaxation and search for lower states of the perfect supercell, in the DFT code (300 atoms): 66 s on one H200.", "DD-r²SCAN relaxation and search for lower states, in the DFT code, 2 runs (300 atoms): 67 to 120 s each on one H100.", "r²SCAN relaxation and search for lower states of the perfect supercell, in the DFT code (300 atoms): 86 s on 32 vCPUs (AMD EPYC).", "r²SCAN relaxation and search for lower states, in the DFT code, 2 runs (300 atoms): 126 to 516 s each on 32 vCPUs (AMD EPYC 9755).", "HSEsol relaxation and search for lower states of the perfect supercell, in the DFT code (300 atoms): 69 s on one H100.", "HSEsol relaxation and search for lower states, in the DFT code, 2 runs (300 atoms): 67 to 99 s each on one H100."]}